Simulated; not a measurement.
{"film": "amorphous In–Ga–Zn oxide (In:Ga:Zn = 2:1:3)", "defect": "one added O", "series": "Added O atoms in amorphous In–Ga–Zn oxide (In:Ga:Zn = 2:1:3), from site to site", "method": "Plane-wave PAW DFT in our DFT code, at the one k-point (¼, ¼, ¼) and at the film's own fixed lattice. r²SCAN found the structures, with the middle of a smooth cutoff at 330 eV in the searches and then at 540 eV. HSE06, DD-PBE0 and HISS are single points at those structures, at 510 eV. DD-PBE0 has 1/ε∞ = 0.26 of exact exchange, by the film's calculated ε∞, and HISS is a double range-separated hybrid. An even number of electrons was relaxed without spin, and then tested for a lower magnetic state in r²SCAN, but in the hybrids only at a peroxide's saddles with a narrow gap. \"HSE06, relaxed\" is no single point, but has each structure converged again in HSE06. At each charge DFT relaxed starting structures about the site. Where a first round of those gave a form of the wanted sort, with an even number of electrons, a learned potential proposed more. The lowest form of that sort was taken, which needn't be the lowest in the cell. Where hops were searched, it then settled, step by step, into any lower minimum that it reaches with its charge kept, either over less than 0.2 eV or, if that minimum is no hop away, by a way no higher than its lowest hop. The film wasn't annealed about it. At −2 the added O is an oxide ion like the rest, and is taken to be the one that is left over when all O are matched to the perfect film's sites by the least movement. At 0 two O are bonded, as a peroxide. The first starts lay within about 3.5 Å of the chosen O, and were followed wherever they relaxed to. The charge −1, which has one hole within 4.2 Å of the added O, was searched from their forms. A single hole counts as trapped if two atoms have at least 0.45 of its spin in r²SCAN, by Hirshfeld's moments. r²SCAN tends to spread a hole, and to distort the film too little about it. It may find none where a hybrid would, and the hybrids' single points may bind one too weakly. That, or a missed form, would make the correlation energy U too low. So a hole was also relaxed in HSE06 directly, with the metals pushed back from one O near the defect, and the spin set there. It began from r²SCAN's lowest minimum, or from the form with no hole, and r²SCAN's starts may include its result. In \"HSE06, relaxed\", levels and comparisons between sites take the lower of the two forms, unless that hole went over 4.2 Å away. Where it's over 0.1 eV the lower, those comparisons leave out the other methods' values that involve this charge, as a film's means always do. They leave out those values in every method where HSE06's hole didn't stay at the defect, and r²SCAN's lies over 0.2 eV above one that spread or went elsewhere. A hop moves the defect by over 1.5 Å, or changes which anions are bonded to each other. It keeps its charge all the way, and in r²SCAN has a barrier back of at least 0.15 eV. Ways on which the charge leaves for a band weren't aimed at, and don't count. An oxide ion often moves by pushing on the next, so any O within 3 Å of it may make that move. But where the spare's own place moves no more than 1.5 Å, it's called a rearrangement, and isn't ranked among the ion's hops. A peroxide's paths were searched without spin, so a lower one on which its two holes part would be missed. A hop's barrier is r²SCAN's highest saddle over the start, with no zero-point energy or correction for images. Where it has several, those within 0.1 eV of that one were tested too, and some lower ones, as where its prefactor is large. So was every saddle at which a peroxide's bond is over 1.6 Å long, or shared with a third O, as the hybrids raise those. Its rate adds the waiting time over any of them that lengthens the wait by a quarter or more in some method. An untested one may still be the slowest. A rate is along that one way, and counts no time in any minimum but the start. A hop's end may fall further. A single hop may be undone, so these aren't the activation energies of diffusion. Climbing-image nudged elastic bands (NEBs) ran towards the likeliest neighbouring minima. A saddle was sought at each hump, and any that converged was relaxed down both sides, until saddles, or NEBs with no hump, joined the two ends, or a few rounds had run. The lowest hops found are given, with each sort of end in turn. Rates are from harmonic transition-state theory with quantum modes and no thermal expansion, times Skodje and Truhlar's tunnelling factor for a parabolic barrier. A prefactor is one saddle's rate divided by exp(−barrier/kT), so it includes the zero-point energy, which the barrier leaves out. Every method's rate has r²SCAN's prefactor, in which any other mode within 15 cm⁻¹ of zero counts as 15. The modes are the whole cell's, at the lower cutoff. Structures and charges are r²SCAN's. A way that was still unjoined after a few rounds of NEBs was dropped, unless those put it under every joined hop, in which case more were run. In, Ga and Zn count as bonded to O, F or N within 2.65, 2.35 and 2.5 Å, and to Cl within 0.35 more. Two anions are bonded within 2.1 Å, or 2.3 with Cl. A metal's count of O leaves out an added O₂. Its bond to O is broken or made if it passes that length by 0.15 Å on both sides.", "film's_making": "The film is modelled by 7 cubic, periodic and stoichiometric cells of 162 atoms, with no surface and no hydrogen of their own. A learned potential cooled each from a melt, at 10 K/ps from 1,900 to 700 K, at no pressure. 3 more of this film's cells were dropped for beginning to crystallise. r²SCAN relaxed the cells to zero pressure, though a cube keeps a shear stress of about 1 GPa, and aged them: it put a vacancy (neutral, and +2) or a proton at each O, or a hydride beside each metal atom, relaxed, undid that and relaxed again, and kept any form that was over 0.04 eV lower with no O–O or metal–metal bond. A wider search can still find lower ones. A sputtered or ALD film isn't made so, and its structure may differ.", "known_errors": "At 14 sites of seven such defects in two compositions, r²SCAN's search was repeated with about twice the starts and paths. Two, of F and Cl in an O's place, found lower starts and hadn't ended. Of the others' 14 lowest barriers, eight stayed within 0.05 eV, and six fell, by 3 to 23%, so a lower hop is often missed. Converged again in cells four times as large, in r²SCAN at the lower cutoff, 13 barriers moved by 0.06 eV (root mean square; 4% of their mean), and one of them by about 20%. Another, which moves 26 atoms, didn't converge there. At the same structures, 94 r²SCAN barriers, none of them O₂'s, differed in VASP by 0.05 eV (root mean square; 4% of their mean), and the oxide ion's by 9%. Against the RPA at the same structures, 131 barriers of F, Cl, N₂ and the oxide ion differed by 8% in r²SCAN, 4% in HSE06, 5% in DD-PBE0 and 14% in HISS (root mean squares, over their mean of 1.3 eV). But 31 of a peroxide were on average 5% under the RPA's in r²SCAN, and 28% over it in HSE06, 33% in DD-PBE0 and 55% in HISS. These defects' prefactors weren't tested, and nor was the harmonic approximation.", "lab_check": "We know of no measured barrier or rate that is surely this defect's, so these values are unchecked.", "cell": {"atoms": "In24 Ga12 Zn36 O90", "side_Å": 12.69, "film's_density_g/cm³": 6.06}, "site": "cell 3, site 135, an O that was chosen at random, apart from its cell's others", "charges": [{"charge": "−2", "start": {"it_is": "an oxide ion", "its_anions": [{"atom": "O", "its_metals_(and_how_many_O_each_has)": "In at 2.07 Å (6 O), In at 2.08 Å (5 O), In at 2.21 Å (5 O)", "Bader_charge_e": -1.29}]}, "other_charges'_lowest_forms,_with_electrons_at_the_conduction_edge": {"0": {"away_Å": 7.1, "over_this_start,_with_that_move_but_no_barrier_eV": {"r²SCAN": 1.66, "HSE06": 1.96, "DD-PBE0": 2.65, "HISS": 2.82, "HSE06, relaxed": 2.02}}, "−1": {"away_Å": 0.3, "over_this_start,_with_that_move_but_no_barrier_eV": {"r²SCAN": 0.88, "HSE06": 1.15, "DD-PBE0": 1.48, "HISS": 1.43, "HSE06, relaxed": 1.19}}}, "search": "22 relaxations at neighbouring places, 20 NEBs and 16 saddles, some of which may be the same, with some steps of its lowest way taken from another search in this cell, whose relaxations and NEBs aren't in these counts", "hops": [{"hop": "the spare oxide ion moves on", "the_spare's_place_moves,_whichever_O_takes_it,_by_Å": 4.38, "saddles_on_the_way": 3, "film's_change": {"furthest_move": "O by 2.33 Å", "move_over_0.5_Å": "5 O", "bonds_broken": "4 In–O and 3 Zn–O", "bonds_made": "3 In–O, 1 Ga–O and 2 Zn–O"}, "saddle": {"its_unstable_mode_moves_most": "O", "moving_O's_metals": "Zn at 1.90 Å (4 O), In at 2.17 Å (5 O), In at 2.50 Å (5 O), In at 2.53 Å (6 O)", "atoms_within_3.5_Å_of_the_moving_O_xyz": "O 0.00 0.00 0.00; Zn 0.77 1.71 -0.29; In 0.85 -1.38 1.45; In 1.43 -0.95 -1.82; In -1.50 0.96 1.81; O 0.53 0.38 2.63; O 1.91 1.06 -1.81; O -1.84 1.37 -1.70; O -0.90 -2.48 1.17; O 2.12 -1.96 -0.17; O -2.77 -0.56 0.82; In -2.33 -2.30 -0.39; O 2.52 2.17 0.90; Zn -1.61 0.10 -3.10", "imaginary_wavenumber_cm⁻¹": 123}, "end": {"it_is": "an oxide ion", "its_anions": [{"atom": "O", "its_metals_(and_how_many_O_each_has)": "Zn at 1.94 Å (4 O), In at 2.09 Å (5 O), Zn at 2.13 Å (5 O), In at 2.32 Å (6 O)", "Bader_charge_e": -1.28}]}, "end_over_the_start_eV": {"r²SCAN": 0.5, "HSE06": 0.49, "DD-PBE0": 0.49, "HISS": 0.52, "HSE06, relaxed": 0.46}, "barrier_eV": {"r²SCAN": 0.78, "HSE06": 0.89, "DD-PBE0": 0.9, "HISS": 1.04, "HSE06, relaxed": 0.89}, "barrier's_range_across_methods": {"eV": 0.26, "percent_of_their_mean": 29}, "zero-point_change_eV": -0.03, "rates": {"100 °C": {"prefactor_THz": 9.3, "log10_of_the_rate_per_second": {"r²SCAN": 2.4, "HSE06": 0.9, "DD-PBE0": 0.8, "HISS": -1.1, "HSE06, relaxed": 1.0}, "range_in_decades": 3.5}, "250 °C": {"prefactor_THz": 8.3, "log10_of_the_rate_per_second": {"r²SCAN": 5.4, "HSE06": 4.3, "DD-PBE0": 4.2, "HISS": 2.9, "HSE06, relaxed": 4.4}, "range_in_decades": 2.5}, "400 °C": {"prefactor_THz": 7.9, "log10_of_the_rate_per_second": {"r²SCAN": 7.0, "HSE06": 6.2, "DD-PBE0": 6.1, "HISS": 5.1, "HSE06, relaxed": 6.2}, "range_in_decades": 1.9}}}, {"hop": "the spare oxide ion moves on", "the_spare's_place_moves,_whichever_O_takes_it,_by_Å": 6.64, "saddles_on_the_way": 1, "film's_change": {"furthest_move": "O by 4.20 Å", "move_over_0.5_Å": "6 O, 4 Zn and 2 In", "bonds_broken": "6 In–O, 1 Ga–O and 6 Zn–O", "bonds_made": "2 In–O, 3 Ga–O and 9 Zn–O"}, "saddle": {"its_unstable_mode_moves_most": "O", "moving_O's_metals": "Zn at 1.92 Å (4 O), Ga at 1.92 Å (5 O), In at 2.07 Å (4 O)", "atoms_within_3.5_Å_of_the_moving_O_xyz": "O 0.00 0.00 0.00; Zn -1.32 1.39 -0.09; Ga -0.13 -1.51 -1.19; In 1.88 0.18 0.85; O 1.10 -2.36 0.09; O -0.82 -0.33 -2.62; Zn 0.59 1.04 -2.64; O -2.79 0.20 0.76; O 0.80 2.64 -1.49; O -1.81 -2.37 -1.20; In -2.07 -1.06 2.27; O 2.07 2.23 1.19; O -1.45 2.55 1.52; O 3.33 -0.38 -0.51; O 0.93 -2.06 -2.67", "imaginary_wavenumber_cm⁻¹": 31}, "end": {"it_is": "an oxide ion", "its_anions": [{"atom": "O", "its_metals_(and_how_many_O_each_has)": "Ga at 1.92 Å (5 O), Ga at 1.99 Å (5 O), Zn at 2.03 Å (5 O), Zn at 2.31 Å (5 O)", "Bader_charge_e": -1.28}]}, "end_over_the_start_eV": {"r²SCAN": 0.74, "HSE06": 0.6, "DD-PBE0": 0.61, "HISS": 0.63, "HSE06, relaxed": 0.53}, "barrier_eV": {"r²SCAN": 1.1, "HSE06": 1.05, "DD-PBE0": 1.05, "HISS": 1.09}, "barrier's_range_across_methods": {"eV": 0.05, "percent_of_their_mean": 5}, "zero-point_change_eV": 0.0, "rates": {"100 °C": {"prefactor_THz": 5.1, "log10_of_the_rate_per_second": {"r²SCAN": -2.1, "HSE06": -1.4, "DD-PBE0": -1.5, "HISS": -2.0}, "range_in_decades": 0.7}, "250 °C": {"prefactor_THz": 5.2, "log10_of_the_rate_per_second": {"r²SCAN": 2.1, "HSE06": 2.6, "DD-PBE0": 2.6, "HISS": 2.2}, "range_in_decades": 0.5}, "400 °C": {"prefactor_THz": 5.3, "log10_of_the_rate_per_second": {"r²SCAN": 4.5, "HSE06": 4.9, "DD-PBE0": 4.8, "HISS": 4.5}, "range_in_decades": 0.4}}, "notes": ["At the saddle, a run in relaxed HSE06 failed.", "Much of the cell rearranges on the way, so its barrier and prefactor may depend strongly on the cell's size."]}], "barriers_of_the_other_hops_that_were_found,_in_r²SCAN_at_the_lower_cutoff_eV": [1.19, 1.21, 1.42, 1.8, 1.81, 2.32]}, {"charge": "0", "start": {"it_is": "a peroxide ion", "bonds": ["O–O at 1.474 Å"], "its_anions": [{"atom": "O", "its_metals_(and_how_many_O_each_has)": "Zn at 1.90 Å (4 O), Zn at 2.05 Å (4 O)", "Bader_charge_e": -0.68}, {"atom": "O", "its_metals_(and_how_many_O_each_has)": "Zn at 2.08 Å (3 O), Zn at 2.12 Å (5 O), In at 2.14 Å (6 O)", "Bader_charge_e": -0.72}]}, "other_charges'_lowest_forms,_with_electrons_at_the_conduction_edge": {"−1": {"away_Å": 7.4, "over_this_start,_with_that_move_but_no_barrier_eV": {"r²SCAN": -0.78, "HSE06": -0.81, "DD-PBE0": -1.17, "HISS": -1.39, "HSE06, relaxed": -0.83}}, "−2": {"away_Å": 7.1, "over_this_start,_with_that_move_but_no_barrier_eV": {"r²SCAN": -1.66, "HSE06": -1.96, "DD-PBE0": -2.65, "HISS": -2.82, "HSE06, relaxed": -2.02}}}, "search": "36 relaxations at neighbouring places, 16 NEBs and 19 saddles, some of which may be the same", "hops": [{"hop": "the O–O bond passes to another pair of O", "saddles_on_the_way": 1, "film's_change": {"furthest_move": "O by 2.19 Å", "move_over_0.5_Å": "2 O and 1 Zn", "bonds_broken": "1 In–O and 2 Zn–O", "bonds_made": "2 In–O and 1 Zn–O"}, "saddle": {"its_unstable_mode_moves_most": "O", "bonds": ["O–O at 2.013 Å", "O–O at 1.902 Å"], "its_anions": [{"atom": "O", "its_metals_(and_how_many_O_each_has)": "Zn at 2.10 Å (5 O), In at 2.31 Å (7 O), In at 2.51 Å (7 O), In at 2.63 Å (7 O)", "Bader_charge_e": -0.73}, {"atom": "O", "its_metals_(and_how_many_O_each_has)": "Zn at 1.96 Å (4 O), In at 2.13 Å (7 O), Zn at 2.14 Å (6 O), In at 2.40 Å (7 O)", "Bader_charge_e": -1.08}, {"atom": "O", "its_metals_(and_how_many_O_each_has)": "Zn at 2.05 Å (4 O), Zn at 2.09 Å (5 O), Zn at 2.14 Å (5 O), In at 2.22 Å (7 O)", "Bader_charge_e": -1.02}], "moving_O's_metals": "Zn at 2.10 Å (5 O), In at 2.31 Å (7 O), In at 2.51 Å (7 O), In at 2.63 Å (7 O)", "atoms_within_3.5_Å_of_the_moving_O_xyz": "O 0.00 0.00 0.00; O -0.07 -1.80 -0.62; O -0.11 1.91 0.62; Zn 1.86 -0.90 -0.36; In -0.42 0.20 2.26; In -2.17 -1.08 -0.64; Zn 1.84 1.73 0.71; In -1.28 1.99 -1.16; O -1.30 0.13 -2.46; O -2.35 -0.42 1.49; O 2.63 0.86 -0.86; O 0.25 -1.89 2.34; O 1.61 0.79 2.53; Zn 0.35 -0.35 -3.24; Zn -0.40 -3.14 0.94; O -3.09 1.00 -0.63; O 0.50 2.57 -2.14; O 2.95 -1.17 1.34", "imaginary_wavenumber_cm⁻¹": 238}, "end": {"it_is": "a peroxide ion", "bonds": ["O–O at 1.520 Å"], "its_anions": [{"atom": "O", "its_metals_(and_how_many_O_each_has)": "In at 2.21 Å (6 O), In at 2.23 Å (7 O), Zn at 2.47 Å (5 O)", "Bader_charge_e": -0.75}, {"atom": "O", "its_metals_(and_how_many_O_each_has)": "Zn at 1.97 Å (5 O), Zn at 2.11 Å (6 O), In at 2.34 Å (7 O)", "Bader_charge_e": -0.74}]}, "end_over_the_start_eV": {"r²SCAN": 0.35, "HSE06": 0.41, "DD-PBE0": 0.41, "HISS": 0.42, "HSE06, relaxed": 0.4}, "barrier_eV": {"r²SCAN": 0.92, "HSE06": 1.44, "DD-PBE0": 1.48, "HISS": 1.84, "HSE06, relaxed": 1.42}, "barrier's_range_across_methods": {"eV": 0.92, "percent_of_their_mean": 64}, "zero-point_change_eV": -0.09, "rates": {"100 °C": {"prefactor_THz": 500.0, "log10_of_the_rate_per_second": {"r²SCAN": 2.3, "HSE06": -4.8, "DD-PBE0": -5.3, "HISS": -10.1, "HSE06, relaxed": -4.5}, "range_in_decades": 12.4}, "250 °C": {"prefactor_THz": 350.0, "log10_of_the_rate_per_second": {"r²SCAN": 5.7, "HSE06": 0.7, "DD-PBE0": 0.3, "HISS": -3.1, "HSE06, relaxed": 0.9}, "range_in_decades": 8.8}, "400 °C": {"prefactor_THz": 300.0, "log10_of_the_rate_per_second": {"r²SCAN": 7.6, "HSE06": 3.7, "DD-PBE0": 3.4, "HISS": 0.7, "HSE06, relaxed": 3.8}, "range_in_decades": 6.9}}}], "barriers_of_the_other_hops_that_were_found,_in_r²SCAN_at_the_lower_cutoff_eV": [1.24, 1.4, 1.61, 1.66, 1.68, 2.34], "notes": ["In r²SCAN, HSE06, DD-PBE0, HISS and relaxed HSE06, another charge's lowest form lies under the top of every hop that was found, so it may sooner change its charge in a film that has free electrons. Doing so in place may take more."]}], "note_on_the_runs": "A run of rough relaxations has up to four, with the time of all and the steps of the longest.", "run_times": ["rough r²SCAN relaxations of a search, in our DFT code, 15 runs (163 atoms): 346 to 2,363 s each on 4 vCPUs (AMD EPYC, Intel Xeon).", "rough r²SCAN bands, with their saddles and descents, in our DFT code, 36 runs (163 atoms): 216 to 6,469 s each on 4 vCPUs (AMD EPYC, AMD EPYC 9755, Intel Xeon).", "r²SCAN saddle search and single point, in our DFT code, 3 runs (163 atoms): 224 to 358 s each on 8 vCPUs (AMD EPYC, AMD EPYC 9755, Intel Xeon).", "single points in HSE06, DD-PBE0, HISS, with the search for lower states, in our DFT code, 6 runs (163 atoms): 36 to 54 s each on one H100.", "HSE06 saddle search and single point, in our DFT code, 2 runs (163 atoms): 38 to 40 s each on one H100.", "r²SCAN relaxation and single point, in our DFT code, 3 runs (163 atoms): 224 to 312 s each on 8 vCPUs (Intel Xeon).", "HSE06 relaxation and single point, in our DFT code, 3 runs (163 atoms): 22 to 24 s each on one H100.", "the whole cell's rough r²SCAN force constants, by finite differences, in our DFT code, 4 runs (163 atoms): 9,813 to 14,269 s each on 4 vCPUs (AMD EPYC).", "the whole cell's rough r²SCAN force constants, by finite differences, in our DFT code (163 atoms): 158 s on one H100."]}